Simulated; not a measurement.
{"reaction": "Si(CH3)3(N(CH3)2) + CH3C(O)OH → Si(CH3)2(N(CH3)2)(OC(CH3)(O)) + CH4", "what": "Protolysis in the gas: the CH3C(O)O of CH3C(O)OH takes the place of CH3 on Si, and that leaves with its H.", "about": "One reaction of two uncharged molecules in the gas. The first is a precursor for atomic layer or chemical vapour deposition, a fragment of one or the product of its earlier exchanges, and the other a co-reactant, etchant, by-product or radical that it may meet. Such reactions run where doses overlap, and are only analogues of those on a surface. The reaction was listed by rule, so the same pair may react faster in another way, and its molecules may never have been made. Each is taken as a monomer, though some, such as BH3 and many of Al's, dimerise. Formulas show which atoms are joined, and no multiple bonds.", "method": {"program": "PySCF 2.15.1, in Gaussian basis sets with density fitting. Elements beyond Kr have scalar-relativistic core potentials, and lighter ones no relativity.", "search": "The learned potential OrbMol-v2 searched each molecule's shapes, conformers and spins. It sought the path from random guesses with the bonds half made, and by drawing the free molecules together, and followed each saddle down on both sides. Isomers of one complex are taken to interconvert freely.", "structures": "The lowest few forms of each molecule and the lowest path's saddles were relaxed in ωB97X-D3(BJ), in def2-TZVP with def2-SVP on C and H. So were that path's intermediates, and the reactants' complex and the deepest one where the potential binds them by over 34 kJ/mol, in one whole spin. That functional also gave the harmonic vibrations (by finite differences), the dipoles, the Mayer bond orders and the Hirshfeld charges, whose free atoms are spherical, spin-restricted Hartree–Fock ones.", "energies": "Single points on those structures in def2-TZVPD, with no counterpoise correction. ωB97M-V is the main method, and each molecule has the spin that is lowest in it. Open shells are unrestricted, and so is a singlet saddle, pair's complex or molecule with a partly filled d shell, where ωB97X-D3(BJ) finds that lower. Those states were tested for stability only in that functional, from which the others start. The d⁰ molecules of Cr, Ru and Os were tested too, unless a doubt says otherwise, but are taken as open shells only where all four functionals prefer that by 8 kJ/mol or more, since exact exchange favours it. Other singlet molecules are restricted and untested. r²SCAN has no exact exchange, and usually puts barriers too low. Spin–orbit coupling is left out, but for the levels of free O, OH and halogen atoms, which are from separate first-order PBE0 runs in our DFT code.", "thermal_terms": "Ideal gases at 1 bar, of rigid rotors with unscaled harmonic vibrations, each in one conformer. The entropy of modes under about 100 cm⁻¹ is damped by Grimme's formula. All the methods share these terms.", "rates": "Transition-state theory from the free reactants over each saddle, with Eckart's tunnelling. That is in series with their meeting, as hard spheres 5 Å across, and with the products' parting, by detailed balance with such a meeting (or for a single product, with its falling apart at kT/h). They're forward rates, in the limit of high pressure, with any complex in a steady state. An error of 10 kJ/mol changes one eightfold at 300 °C. The shared entropies' error can be tenfold too, and isn't in the spread."}, "known_errors": ["Against measurements on small molecules, ωB97M-V missed three of our five marks. Its reaction enthalpies are off by 7 kJ/mol on average (8%) in 27 cases with no transition metal, which passed, and by 20 (24%) in 14 with one, which missed. Its 16 rates of abstraction are off threefold on average, which passed. Its 12 other rates are off twentyfold, and their changes between like cases by 106%, which missed. The worst are its only two of transition metals: Ti(NMe2)4 with NH3 is ten million times too slow, for no known reason, and Fe(CO)4 with H2, which changes spin, 20,000 times too fast. Its 20 activation energies are off by 7 kJ/mol (42%), which missed. In that order CCSD(T), which lacks that Ti case, is off by 6%, 16%, elevenfold, eightfold and 21%. Four more cases have no calculated rate. Nearly all the rates are of silanes and germanes, and none is of Mo, W, Ru, Rh or Ir, nor of an exchange between centres, a silylation, an addition to an oxo or a transfer of O.", "In 47 random cases with a rate, most of them small, a separate search from other random starts gave one over ten times higher in 1 (2%), by 300,000 times, and over ten times lower in 2.", "DFT refines only the potential's lowest saddle for a stage, unless that fails. "], "molecules": {"Si(CH3)3(N(CH3)2)": {"spin": "singlet", "reacting_bonds": ["Si–C 1.87 Å, order 1.13"], "charges_e": ["Si +0.41"], "dipole_D": 0.31, "symmetry_number": 1}, "CH3C(O)OH": {"spin": "singlet", "reacting_bonds": ["H–O 0.97 Å, order 0.95"], "dipole_D": 1.77, "symmetry_number": 1}, "Si(CH3)2(N(CH3)2)(OC(CH3)(O))": {"spin": "singlet", "reacting_bonds": ["Si–O 1.72 Å, order 0.94; summed over that group's 2 donor atoms, 1.01"], "charges_e": ["Si +0.46"], "dipole_D": 1.59, "symmetry_number": 1}, "CH4": {"spin": "singlet", "reacting_bonds": ["H–C 1.10 Å, order 1.00"], "dipole_D": 0.0, "symmetry_number": 12}}, "reaction_enthalpy_at_298_K_kJ_mol": {"ωB97M-V": -120.4, "PW6B95-D3(BJ)": -122.6, "PBE0-D3(BJ)": -111.3, "r²SCAN-D4": -120.5, "range": "11.3 kJ/mol, 10% of their mean size", "signs": "agree"}, "of_which_zero_point_kJ_mol": -2.0, "reaction_entropy_at_298_K_J_mol_K": -35.5, "ωB97M-V_reaction_free_energy_at_1_bar_kJ_mol": {"100 °C": -106.8, "200 °C": -102.7, "300 °C": -98.5, "400 °C": -94.2}, "paths": [{"whole_spin": "singlet", "tries": 176, "path": "The lowest found. A lower one may exist.", "stages": [{"saddle_between": "the reactants' complex and the products' complex, by descents on the potential, whose saddle is like this one", "imaginary_mode_cm-1": "1149i", "enthalpy_over_the_free_reactants_at_298_K_kJ_mol": {"ωB97M-V": 147.2, "PW6B95-D3(BJ)": 145.2, "PBE0-D3(BJ)": 142.2, "r²SCAN-D4": 131.3, "range": "15.9 kJ/mol, 11% of their mean size", "signs": "agree"}, "of_which_zero_point_kJ_mol": -2.1, "entropy_at_298_K_J_mol_K": -202.1, "parting": ["Si–C 2.15 Å, order 0.62", "H–O 1.32 Å, order 0.38"], "forming": ["Si–O 2.16 Å, order 0.43; summed over that group's 2 donor atoms, 0.46", "H–C 1.33 Å, order 0.49"], "charge_on_the_first_reactants_atoms_e": 0.11, "structure_Å": "C 0.00 0.00 0.00; H 0.49 0.43 0.90; H 0.80 -0.23 -0.73; H -0.46 -0.95 0.30; N -0.98 0.90 -0.58; C -0.37 2.15 -0.97; H 0.42 1.98 -1.73; H -1.11 2.83 -1.41; H 0.11 2.67 -0.12; Si -2.67 0.82 -0.08; C -2.97 -1.02 -0.11; H -4.02 -1.21 -0.38; H -2.32 -1.49 -0.86; H -2.79 -1.51 0.86; C -3.52 1.89 -1.36; H -2.93 1.98 -2.28; H -4.49 1.43 -1.60; H -3.75 2.90 -0.97; C -2.13 1.92 1.69; H -1.06 1.77 1.90; H -2.23 2.72 0.94; H -2.62 2.35 2.58; C -6.09 0.05 2.52; H -6.32 -0.99 2.23; H -6.10 0.11 3.61; H -6.85 0.71 2.08; C -4.72 0.38 1.98; O -4.62 0.92 0.84; O -3.70 0.09 2.67; H -2.82 0.84 2.03"}], "lowest_complexes_found": [{"what": "the reactants' complex", "enthalpy_over_the_free_reactants_at_298_K_kJ_mol": {"ωB97M-V": -44.7, "PW6B95-D3(BJ)": -40.4, "PBE0-D3(BJ)": -47.2, "r²SCAN-D4": -49.2, "range": "8.8 kJ/mol, 19% of their mean size", "signs": "agree"}, "entropy_at_298_K_J_mol_K": -167.6, "parting": ["Si–C 1.87 Å, order 1.17", "H–O 1.02 Å, order 0.87"], "forming": ["Si–O 3.68 Å, order 0.00", "H–C 3.04 Å, order 0.00"], "other_bonds_between_the_two": ["N–H 1.69 Å, order 0.13"], "charge_on_the_first_reactants_atoms_e": 0.11}]}], "rates": {"°C": [100, 200, 300, 400], "log10_rate_constant_cm3_per_molecule_and_s": {"ωB97M-V": [-37.2, -32.8, -29.9, -27.8], "PW6B95-D3(BJ)": [-36.9, -32.6, -29.7, -27.7], "PBE0-D3(BJ)": [-36.5, -32.3, -29.5, -27.4], "r²SCAN-D4": [-34.9, -31.1, -28.5, -26.6], "range": [2.3, 1.7, 1.4, 1.2]}, "ωB97M-V_log10_chance_per_collision": [-27.7, -23.4, -20.6, -18.5], "ωB97M-V_limited_at_300_°C_by": "a saddle", "ωB97M-V_tunnelling_factor_at_the_highest_saddle": [2.7, 1.8, 1.5, 1.3]}, "run_times": ["search over shapes, conformers and spins, with the learned potential OrbMol-v2, 3 runs (5 to 22 atoms): 9 to 74 s each on 4 vCPUs (AMD EPYC, Intel Xeon).", "ωB97X-D3(BJ) relaxations and vibrations, and single points in four functionals, in PySCF, 2 runs (22 to 25 atoms): 660 to 2,175 s each on 8 vCPUs (AMD EPYC).", "ωB97X-D3(BJ) relaxations and vibrations, and single points in four functionals, in PySCF, 2 runs (5 to 8 atoms): 15 to 142 s each on 4 vCPUs (AMD EPYC).", "search over shapes, conformers and spins, with the learned potential OrbMol-v2 (25 atoms): 163 s on 16 vCPUs (AMD EPYC).", "search for a reaction's path, with the learned potential OrbMol-v2, 2 runs (30 atoms): 1,568 to 1,608 s each on 16 vCPUs (AMD EPYC).", "ωB97X-D3(BJ) saddle search and vibrations, and single points in four functionals, in PySCF (30 atoms): 3,552 s on 16 vCPUs (AMD EPYC).", "ωB97X-D3(BJ) relaxation of a complex, its vibrations, and single points in four functionals, in PySCF (30 atoms): 1,981 s on 16 vCPUs (AMD EPYC)."]}